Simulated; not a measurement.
{"film": "amorphous Ga–Zn oxide (Ga:Zn = 1:1)", "defect": "one H in an oxygen vacancy", "series": "Single H atoms in oxygen vacancies in amorphous Ga–Zn oxide (Ga:Zn = 1:1), from site to site", "method": "Plane-wave PAW DFT in our DFT code, at the one k-point (¼, ¼, ¼) and at the film's own fixed lattice. r²SCAN found the structures, with the middle of a smooth cutoff at 330 eV in the searches and then at 540 eV. HSE06, DD-PBE0 and HISS are single points at those structures, at 510 eV. DD-PBE0 has 1/ε∞ = 0.306 of exact exchange, by the film's calculated ε∞, and HISS is a double range-separated hybrid. An even number of electrons was relaxed without spin, and then tested for a lower magnetic state in r²SCAN, but in the hybrids only at saddles with a narrow gap. \"HSE06, relaxed\" is no single point, but has each structure converged again in HSE06. At each charge DFT relaxed starting structures about the site, and for a full shell that stayed there a learned potential proposed more. The lowest form at the site was taken, which needn't be the lowest in the cell. Where hops were searched, it then settled, step by step, into any lower minimum that it reaches with its electrons kept, either over less than 0.2 eV or, if that minimum is no hop away, by a way no higher than its lowest hop. Values are for the settled form unless they say otherwise. Only forms with the H on metal were searched, and a hydroxyl beside trapped electrons may lie lower. Further electrons count as the defect's if a metal within 4.2 Å of the H has a good share of them, so their trap may be a new bond beside it. Some starts at −1 moved metals or an O by 1 to 3 Å to make room for one, and how fast such a form arises is unknown. The learned potential followed up only the first round of those starts, and only where that gave a new or lower form. A hop moves an O or H by over 1.5 Å to another site, or changes what an H is bonded to. It keeps any trapped electrons at every minimum and saddle on its way, and in r²SCAN has a barrier back of at least 0.15 eV. Its barrier is r²SCAN's highest saddle over the start, with no zero-point energy or correction for images. Where it has several, those within 0.1 eV of that one were tested too, and some lower ones, as where its prefactor is large. Its rate adds the waiting time over any of them that lengthens the wait by a quarter or more in some method. An untested one may still be the slowest. A rate is along that one way, and counts no time in any minimum but the start. A hop's end may fall further. A single hop may be undone, so these aren't the activation energies of diffusion. Climbing-image nudged elastic bands (NEBs) ran towards the likeliest neighbouring minima. A saddle was sought at each hump, and any that converged was relaxed down both sides, until saddles, or NEBs with no hump, joined the two ends, or a few rounds had run. The lowest hops found are given, with each sort of end in turn. Rates are from harmonic transition-state theory with quantum modes and no thermal expansion, times Skodje and Truhlar's tunnelling factor for a parabolic barrier. A prefactor is one saddle's rate divided by exp(−barrier/kT), so it includes the zero-point energy, which the barrier leaves out. Every method's rate has r²SCAN's prefactor, in which any other mode within 15 cm⁻¹ of zero counts as 15. The modes are the whole cell's, at the lower cutoff. Structures and charges are r²SCAN's. In, Ga and Zn count as bonded to O within 2.65, 2.35 and 2.5 Å, and to H within 2.45, 2.2 and 2.25. A bond to O is broken or made if it passes that by 0.15 Å on both sides. Coordinates are in Å from the O, the vacant site, the H or the middle of two H.", "film's_making": "The film is modelled by 8 cubic, periodic and stoichiometric cells of 162 atoms, with no surface and no hydrogen of their own. A learned potential cooled each from a melt, at 10 K/ps from 1,900 to 700 K, at no pressure. r²SCAN relaxed the cells to zero pressure, though a cube keeps a shear stress of about 1 GPa, and aged them: it put a vacancy (neutral, and +2) or a proton at each O, or a hydride beside each metal atom, relaxed, undid that and relaxed again, and kept any form that was over 0.04 eV lower with no O–O or metal–metal bond. A wider search can still find lower ones. A sputtered or ALD film isn't made so, and its structure may differ.", "known_errors": "At 34 sites r²SCAN's search was repeated with twice the effort and another seed. Of their 50 lowest barriers, 37 stayed within 0.05 eV. The rest moved by a median of 24%, and three several-fold, mostly as the defect began in another form. At the full cutoff and with opposite finite differences, 12 hops' r²SCAN prefactors moved by 0.08 of a decade (root mean square; 20%), but the harmonic approximation itself wasn't tested. Converged again in cells eight times as large, in r²SCAN at the lower cutoff, 61 barriers moved by 0.10 eV (root mean square; 12% of their mean), and most where the defect rearranges the film widely. Nine more had saddles whose filled level lay over r²SCAN's conduction edge or within 0.3 eV of it, and at least four of those ionised. Even with their electrons kept at the defect, the nine fell by 25% on average (17% in HSE06 at those structures), and two by over 75%. At the same structures, 31 r²SCAN barriers differed in VASP by 0.05 eV (root mean square; 6%). Against the RPA at the same structures, 36 barriers of defects with H were on average 12% lower in r²SCAN, and 7 to 8% in HSE06 and DD-PBE0, while HISS's scattered by 12%. For 24 of bare vacancies, the root mean square difference was 5% in HSE06 and DD-PBE0, 10% in r²SCAN and 14% in HISS.", "lab_check": "We found no measured barrier or rate that is known to be this defect's, so these values are unchecked. Models of films' anneals and transistors' drift that were built on like calculations have missed their tests against measurements.", "cell": {"atoms": "Ga36 Zn36 O90", "side_Å": 12.61, "film's_density_g/cm³": 5.17}, "site": "cell 1, site 110 (GaZn3), an O that was chosen at random, apart from its cell's others", "charges": [{"charge": "+1", "start": {"vacant_O_site_in_the_perfect_film": {"its_metals_(and_how_many_O_each_has)": "Ga at 1.89 Å (4 O), Zn at 1.94 Å (4 O), Zn at 1.97 Å (4 O), Zn at 2.05 Å (4 O)", "Bader_charge_e": -1.29, "electron's_potential_energy_over_the_mean_at_O_eV": -0.49}, "hydrogen_is": "H on metal", "hydrogen": [{"nearest_O_Å": 2.682, "its_metals": "Zn at 1.61 Å (3 O), Zn at 1.63 Å (4 O)", "Bader_charge_e": -0.44}]}, "search": "107 relaxations at neighbouring places, 58 NEBs and 72 saddles", "hops": [{"hop": "from H on metal to a hydroxyl", "saddles_on_the_way": 5, "H_moves_Å": [1.82], "film's_change": {"furthest_move": "Zn by 1.00 Å", "move_over_0.5_Å": "2 Zn, 1 Ga and 3 O", "bonds_broken": "2 Ga–O and 2 Zn–O", "bonds_made": "1 Ga–O and 2 Zn–O"}, "saddle": {"its_unstable_mode_moves_most": "H", "hydrogen": [{"nearest_O_Å": 1.335, "next_O_Å": 2.8, "between_those_O_Å": 3.04, "nearest_O's_metals": "Ga at 1.82 Å (4 O), Ga at 1.84 Å (4 O)", "its_metals": "Zn at 1.85 Å (3 O), Zn at 2.16 Å (3 O)", "Bader_charge_e": 0.13}], "atoms_within_3.5_Å_of_the_moving_H_xyz": "H 0.00 0.00 0.00; O -1.20 0.56 0.17; Zn 1.30 -0.24 1.30; Zn 1.74 -0.69 -1.07; Ga -0.80 2.27 -0.30; Zn -0.78 -2.28 -1.23; Ga -2.65 -0.56 0.26; O -0.08 -0.63 2.72; O -1.75 -2.15 0.52; O 0.95 2.67 0.10; O -0.46 2.15 -2.10; Ga -0.72 -2.31 2.16; O 1.33 -2.66 -1.35; O -1.47 -1.25 -2.67; O 1.39 -0.45 -3.07; O 2.35 1.29 2.22", "imaginary_wavenumber_cm⁻¹": 1288}, "end": {"hydrogen_is": "a hydroxyl", "hydrogen": [{"nearest_O_Å": 0.998, "next_O_Å": 2.6, "between_those_O_Å": 2.82, "nearest_O's_metals": "Ga at 1.87 Å (4 O), Ga at 1.88 Å (4 O)", "Bader_charge_e": 0.54}], "trapped_electrons": {"of_the_highest_filled_level": "Zn with 3 O has 20% (and gains 0.51 e), Zn with 3 O has 19% (and gains 0.57 e)", "closest_of_those_metals": "Zn–Zn at 2.42 Å, against 3.09 in the perfect film"}}, "end_over_the_start_eV": {"r²SCAN": 1.25, "HSE06": 1.28, "DD-PBE0": 1.37, "HISS": 1.53, "HSE06, relaxed": 1.28}, "barrier_eV": {"r²SCAN": 1.63, "HSE06": 1.75, "DD-PBE0": 1.87, "HISS": 2.09, "HSE06, relaxed": 1.74}, "barrier's_range_across_methods": {"eV": 0.46, "percent_of_their_mean": 25}, "zero-point_change_eV": -0.11, "rates": {"100 °C": {"prefactor_THz": 1600.0, "log10_of_the_rate_per_second": {"r²SCAN": -6.7, "HSE06": -8.4, "DD-PBE0": -10.1, "HISS": -13.0, "HSE06, relaxed": -8.3}, "range_in_decades": 6.2, "H's_rate_over_D's": 3.9}, "250 °C": {"prefactor_THz": 460.0, "log10_of_the_rate_per_second": {"r²SCAN": -1.0, "HSE06": -2.2, "DD-PBE0": -3.4, "HISS": -5.4, "HSE06, relaxed": -2.1}, "range_in_decades": 4.4, "H's_rate_over_D's": 2.3}, "400 °C": {"prefactor_THz": 270.0, "log10_of_the_rate_per_second": {"r²SCAN": 2.3, "HSE06": 1.4, "DD-PBE0": 0.4, "HISS": -1.2, "HSE06, relaxed": 1.4}, "range_in_decades": 3.4, "H's_rate_over_D's": 1.9}}}, {"hop": "from H on metal to a hydroxyl", "saddles_on_the_way": 6, "H_moves_Å": [2.34], "film's_change": {"furthest_move": "Ga by 1.56 Å", "move_over_0.5_Å": "4 Ga, 8 O and 4 Zn", "bonds_broken": "4 Ga–O and 3 Zn–O", "bonds_made": "4 Ga–O and 3 Zn–O"}, "saddle": {"its_unstable_mode_moves_most": "H", "hydrogen": [{"nearest_O_Å": 1.444, "next_O_Å": 2.61, "between_those_O_Å": 2.79, "nearest_O's_metals": "Ga at 1.88 Å (4 O), Ga at 1.97 Å (4 O), Zn at 1.98 Å (4 O)", "its_metals": "Zn at 1.88 Å (3 O), Ga at 2.01 Å (3 O)", "Bader_charge_e": -0.06}], "atoms_within_3.5_Å_of_the_moving_H_xyz": "H 0.00 0.00 0.00; O -1.16 -0.82 0.23; Zn 1.37 0.46 1.21; Ga -0.06 1.90 -0.64; Zn 1.95 -0.22 -1.42; Zn -0.87 -1.71 -1.52; O 0.01 0.04 2.61; Ga -0.63 -1.61 1.96; Ga -2.59 0.38 -0.03; O -1.78 1.97 -0.17; O 1.32 -2.05 -1.56; O 0.67 -2.68 1.24; O -1.40 -0.57 -2.93; O 1.25 3.11 -0.19; O -0.07 2.41 -2.43"}, "end": {"hydrogen_is": "a hydroxyl", "hydrogen": [{"nearest_O_Å": 0.974, "next_O_Å": 1.98, "between_those_O_Å": 2.88, "nearest_O's_metals": "Ga at 1.88 Å (4 O), Zn at 1.97 Å (4 O)", "Bader_charge_e": 0.58}], "trapped_electrons": {"of_the_highest_filled_level": "Zn with 3 O has 13% (and gains 0.38 e), Ga with 3 O has 11% (and gains 0.55 e), Zn with 3 O has 11% (and gains 0.36 e)", "closest_of_those_metals": "Zn–Zn at 2.59 Å, against 3.09 in the perfect film"}}, "end_over_the_start_eV": {"r²SCAN": 0.76, "HSE06": 0.75, "DD-PBE0": 0.83, "HISS": 0.96}, "barrier_eV": {"r²SCAN": 1.81, "HSE06": 1.9, "DD-PBE0": 2.01, "HISS": 2.21, "HSE06, relaxed": 1.89}, "barrier's_range_across_methods": {"eV": 0.39, "percent_of_their_mean": 20}, "notes": ["At the end, relaxing in HSE06 led to another structure, with a move of 1.0 Å, so that has no value.", "It has no rates, as the start or the saddle has another imaginary mode, or the saddle none."]}, {"hop": "H moves among the metals", "saddles_on_the_way": 4, "H_moves_Å": [3.32], "film's_change": {"furthest_move": "O by 1.99 Å", "move_over_0.5_Å": "6 O, 1 Ga and 3 Zn", "bonds_broken": "2 Ga–O and 3 Zn–O", "bonds_made": "1 Ga–O and 2 Zn–O"}, "saddle": {"its_unstable_mode_moves_most": "H", "hydrogen": [{"nearest_O_Å": 2.299, "its_metals": "Zn at 1.64 Å (3 O), Ga at 1.72 Å (4 O)", "Bader_charge_e": -0.43}], "atoms_within_3.5_Å_of_the_moving_H_xyz": "H 0.00 0.00 0.00; Zn 1.23 0.11 1.07; Ga -0.46 1.52 -0.65; O -1.03 -2.04 0.22; O 1.54 1.87 -0.12; Ga -2.32 -0.80 -0.16; O -2.22 0.96 -0.62; O 0.61 -1.07 2.48; O 0.13 1.39 -2.40; Ga -0.11 -2.67 1.73; O -1.76 1.27 2.33; Zn -0.85 -2.74 -1.54", "imaginary_wavenumber_cm⁻¹": 106}, "end": {"hydrogen_is": "H on metal", "hydrogen": [{"nearest_O_Å": 2.469, "its_metals": "Ga at 1.57 Å (3 O), Zn at 1.98 Å (3 O)", "Bader_charge_e": -0.4}]}, "end_over_the_start_eV": {"r²SCAN": 1.32, "HSE06": 1.36, "DD-PBE0": 1.41, "HISS": 1.47, "HSE06, relaxed": 1.36}, "barrier_eV": {"r²SCAN": 1.93, "HSE06": 2.0, "DD-PBE0": 2.05, "HISS": 2.16, "HSE06, relaxed": 2.0}, "barrier's_range_across_methods": {"eV": 0.23, "percent_of_their_mean": 11}, "zero-point_change_eV": -0.02, "rates": {"100 °C": {"prefactor_THz": 16.0, "log10_of_the_rate_per_second": {"r²SCAN": -12.9, "HSE06": -13.8, "DD-PBE0": -14.5, "HISS": -16.0, "HSE06, relaxed": -13.8}, "range_in_decades": 3.1, "H's_rate_over_D's": 1.0}, "250 °C": {"prefactor_THz": 16.0, "log10_of_the_rate_per_second": {"r²SCAN": -5.4, "HSE06": -6.1, "DD-PBE0": -6.6, "HISS": -7.7, "HSE06, relaxed": -6.1}, "range_in_decades": 2.2, "H's_rate_over_D's": 1.0}, "400 °C": {"prefactor_THz": 15.0, "log10_of_the_rate_per_second": {"r²SCAN": -1.3, "HSE06": -1.8, "DD-PBE0": -2.2, "HISS": -3.0, "HSE06, relaxed": -1.8}, "range_in_decades": 1.7, "H's_rate_over_D's": 1.0}}}]}], "note_on_the_runs": "A run of rough relaxations has up to four, with the time of all and the steps of the longest.", "run_times": ["rough r²SCAN relaxations of a search, in our DFT code, 53 runs (162 atoms): 357 to 2,497 s each on 4 vCPUs (AMD EPYC, Intel Xeon).", "rough r²SCAN bands, with their saddles and descents, in our DFT code, 28 runs (162 atoms): 404 to 3,760 s each on 4 vCPUs (AMD EPYC, Intel Xeon).", "rough r²SCAN bands, with their saddles and descents, in our DFT code, 21 runs (162 atoms): 163 to 2,455 s each on 8 vCPUs (AMD EPYC, Intel Xeon).", "rough r²SCAN bands, with their saddles and descents, in our DFT code, 9 runs (162 atoms): 34 to 76 s each on one H100.", "r²SCAN saddle search and single point, in our DFT code, 3 runs (162 atoms): 13 to 21 s each on one H100.", "single points in HSE06, DD-PBE0, HISS, with the search for lower states, in our DFT code, 6 runs (162 atoms): 36 to 60 s each on one H100.", "HSE06 saddle search and single point, in our DFT code, 3 runs (162 atoms): 22 to 44 s each on one H100.", "r²SCAN relaxation and single point, in our DFT code, 3 runs (162 atoms): 12 s each on one H100.", "HSE06 relaxation and single point, in our DFT code, 3 runs (162 atoms): 22 to 30 s each on one H100.", "the whole cell's rough r²SCAN force constants, by finite differences, in our DFT code, 4 runs (162 atoms): 144 to 211 s each on one H100."]}